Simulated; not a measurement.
{"formula": "Ba2AlSe4", "space_group": "P2_1/m", "property": "phonon spectrum", "method": {"name": "harmonic phonons by finite displacements in r²SCAN+rVV10", "program": "Our DFT code for the forces and phonopy 4.13 for the interpolation, with our own scripts for the force constants and sums", "known_error": "In our tests of r²SCAN, 11 of 136 crystals with a measured structure had an imaginary mode, and in 7 crystals whose lowest mode was at 20i to 73i cm⁻¹, VASP's lay within 9 cm⁻¹ of it."}, "notes": ["The force constants are from frozen waves at 8 distinct wavevectors, on a superlattice that is at least 12 Å across.", "The electrons are smeared by 0.15 eV, which weakens any anomaly that comes from the Fermi surface.", "The zone's boundary is listed only where a wave doubles the cell.", "In a metal an imaginary mode can depend on the functional: in our test on a compound without moments, one of about 70i cm⁻¹ in r²SCAN was a real 75 in PBEsol.", "The k-points can move a metal's low modes far: in our tests a denser mesh raised one by half in one metal, and made a large imaginary one real in another.", "The dispersion's lines are in the reciprocal axes of the conventional cell, and run from Γ up to the wave that doubles the primitive cell. A point with * is interpolated, which is least sure for the lowest branches, and can make a real mode imaginary.", "A negative frequency is an imaginary one.", "Wavevectors q are in the reciprocal axes of the conventional cell."], "caution": "Some of these results are doubtful; see the notes after them.", "structure": {"cell": {"a": 7.403, "b": 6.277, "c": 9.412, "beta": 108.13}, "sites": [["Ba", "2e", 0.2068, 0.25, 0.4263], ["Ba", "2e", 0.2747, 0.25, 0.9474], ["Al", "2e", 0.7444, 0.25, 0.8044], ["Se", "2e", 0.8864, 0.25, 0.0647], ["Se", "2e", 0.9276, 0.25, 0.6388], ["Se", "4f", 0.4916, 0.5108, 0.7285]], "relaxed_in": "r²SCAN+rVV10", "starting_structure": "a guess, made by putting other elements into a known structure and scaling its cell"}, "values": {"has_imaginary_modes": true, "most_imaginary_frequency_cm-1": -155, "most_imaginary_at": "q = (0, 1/2, 1/2)", "highest_frequency_cm-1": 401, "optical_frequencies_at_gamma_cm-1": [49, 62, 62, 65, 68, 70, 76, 82, 85, 85, 90, 92, 94, 98, 103, 108, 110, 110, 117, 118, 123, 126, 127, 129, 137, 137, 138, 142, 145, 146, 147, 200, 203, 293, 294, 345, 380, 389, 391], "frequencies_at_zone_boundary_cm-1": {"q = (0, 1/2, 1/2)": [-155, -155, -82, -82, 50, 50, 60, 60, 70, 70, 73, 73, 87, 87, 91, 91, 100, 100, 102, 102, 108, 108, 110, 110, 116, 116, 128, 128, 131, 131, 138, 138, 143, 143, 198, 198, 269, 269, 368, 368, 390, 390], "q = (0, 1/2, 0)": [-155, -155, -78, -78, 49, 49, 55, 55, 62, 62, 79, 79, 83, 83, 91, 91, 102, 102, 104, 104, 108, 108, 113, 113, 114, 114, 127, 127, 128, 128, 136, 136, 146, 146, 199, 199, 270, 270, 368, 368, 389, 389], "q = (1/2, 1/2, 0)": [-154, -154, -85, -85, 50, 50, 60, 60, 70, 70, 79, 79, 83, 83, 89, 89, 100, 100, 105, 105, 112, 112, 113, 113, 115, 115, 129, 129, 133, 133, 134, 134, 142, 142, 198, 198, 270, 270, 370, 370, 388, 388], "q = (1/2, 1/2, 1/2)": [-154, -154, -83, -83, 49, 49, 64, 64, 73, 73, 77, 77, 81, 81, 90, 90, 97, 97, 107, 107, 109, 109, 111, 111, 115, 115, 130, 130, 131, 131, 133, 133, 144, 144, 197, 197, 270, 270, 369, 369, 389, 389], "q = (1/2, 0, 1/2)": [17, 36, 41, 46, 53, 59, 62, 66, 68, 74, 77, 80, 91, 93, 95, 98, 98, 103, 106, 108, 116, 119, 120, 123, 128, 130, 130, 135, 135, 136, 144, 144, 147, 148, 200, 202, 294, 295, 347, 357, 390, 399], "q = (0, 0, 1/2)": [33, 38, 39, 41, 52, 57, 63, 66, 73, 74, 75, 83, 88, 88, 91, 92, 102, 103, 107, 111, 113, 117, 121, 123, 124, 125, 134, 135, 137, 141, 142, 145, 147, 148, 201, 202, 292, 295, 347, 359, 390, 401], "q = (1/2, 0, 0)": [40, 42, 43, 46, 55, 57, 58, 65, 65, 70, 71, 84, 84, 90, 96, 97, 100, 104, 108, 109, 114, 118, 120, 123, 129, 130, 131, 132, 137, 138, 142, 144, 150, 150, 200, 203, 293, 296, 344, 369, 387, 391]}, "dispersion_cm-1": {"(ζ, 0, 0)": {"ζ = 0": [0, 0, 0, 49, 62, 62, 65, 68, 70, 76, 82, 85, 85, 90, 92, 94, 98, 103, 109, 110, 110, 117, 118, 123, 126, 127, 129, 137, 137, 138, 142, 145, 146, 147, 200, 203, 293, 294, 345, 380, 389, 391], "ζ = 1/4*": [23, 26, 29, 50, 58, 62, 63, 67, 68, 70, 78, 84, 84, 90, 93, 96, 97, 106, 108, 110, 113, 118, 118, 126, 126, 127, 129, 134, 137, 139, 142, 145, 147, 149, 200, 203, 293, 295, 344, 375, 388, 391], "ζ = 1/2": [40, 42, 43, 46, 55, 57, 58, 65, 65, 70, 71, 84, 84, 90, 96, 97, 100, 104, 108, 109, 114, 118, 120, 123, 129, 130, 131, 132, 137, 138, 142, 144, 150, 150, 200, 203, 293, 296, 344, 369, 387, 391]}, "(0, ζ, 0)": {"ζ = 0": [0, 0, 0, 49, 62, 62, 65, 68, 70, 76, 82, 85, 85, 90, 92, 94, 98, 103, 109, 110, 110, 117, 118, 123, 126, 127, 129, 137, 137, 138, 142, 145, 146, 147, 200, 203, 293, 294, 345, 380, 389, 391], "ζ = 1/4*": [-95, -89, 26, 29, 46, 51, 55, 65, 69, 72, 73, 74, 75, 86, 89, 91, 96, 105, 106, 109, 109, 110, 113, 113, 117, 122, 127, 127, 128, 135, 137, 138, 145, 147, 198, 199, 281, 281, 354, 378, 389, 390], "ζ = 1/2": [-155, -155, -78, -78, 49, 49, 55, 55, 62, 62, 79, 79, 83, 83, 91, 91, 102, 102, 104, 104, 108, 108, 113, 113, 114, 114, 127, 127, 128, 128, 136, 136, 146, 146, 199, 199, 270, 270, 368, 368, 389, 389]}, "(0, 0, ζ)": {"ζ = 0": [0, 0, 0, 49, 62, 62, 65, 68, 70, 76, 82, 85, 85, 90, 92, 94, 98, 103, 109, 110, 110, 117, 118, 123, 126, 127, 129, 137, 137, 138, 142, 145, 146, 147, 200, 203, 293, 294, 345, 380, 389, 391], "ζ = 1/4*": [19, 20, 31, 52, 52, 56, 66, 72, 72, 74, 77, 84, 86, 89, 92, 93, 100, 103, 108, 111, 112, 117, 119, 123, 124, 125, 131, 136, 137, 140, 142, 145, 146, 148, 200, 203, 292, 295, 345, 370, 389, 397], "ζ = 1/2": [33, 38, 39, 41, 52, 57, 63, 66, 73, 74, 75, 83, 88, 88, 91, 92, 102, 103, 107, 111, 113, 117, 121, 123, 124, 125, 134, 135, 137, 141, 142, 145, 147, 148, 201, 202, 292, 295, 347, 359, 390, 401]}}, "density_of_states": {"bin_width_cm-1": 25, "percent_of_modes": [1, 5, 13, 16, 20, 20, 0, 4, 1, 0, 2, 3, 0, 1, 4, 5, 0], "percent_imaginary": 5.7}, "mean_frequency_cm-1": null, "zero_point_energy_meV_per_atom": null, "vibrational_entropy_J_per_K_mol_atoms": null, "isochoric_heat_capacity_J_per_K_mol_atoms": null}, "ground_state": {"method": "r²SCAN+rVV10", "program": "our DFT code", "energy_above_hull_meV_per_atom": 44, "magnetic_order": "none"}, "notes_on_the_results": {"notes": ["The imaginary modes weren't calculated again with more k-points, although too few can make one where the bands are steep.", "There are imaginary modes at 4 of the 8 wavevectors that were calculated. The lowest calculated mode is 155i cm⁻¹ at q = (0, 1/2, 1/2). It has 97% of its kinetic energy on Se, and moves the atoms mostly along b. Se moves furthest. So the crystal, as calculated, would distort at 0 K, unless zero-point motion prevents it. Heat can make such a structure stable, which harmonic phonons can't show.", "The sums over the modes don't count as values, since they need every mode to be real. With every imaginary mode, which is 5.7% of all, taken as a real one of the same size, the sums over the zone give a mean frequency of 138 cm⁻¹, a zero-point energy of 25.7 meV per atom, and at 298 K an entropy of 40.5 and a heat capacity of 23.7 J/(K·mol of atoms). The lowest gap in the spectrum runs from 150 to 196 cm⁻¹.", "The remaining notes are on the crystal's structure and ground state.", "The crystal lies 44 meV per atom above another structure of this formula, one built by analogy with a form of Ba₂GaSe₄, in space group P2_1/c."]}, "run_times": {"this_property": ["Our DFT code, r²SCAN+rVV10 single point, 110 runs: from 27 s (14 atoms, 128 k-points) to 3.0 min (28 atoms, 64 k-points) on 16 vCPUs (Intel Xeon), summing to 2.5 h.", "phonopy, phonon spectrum and thermal properties from given force constants (14 atoms): 3 s on 4 vCPUs (Intel Xeon).", "phonopy, phonon density of states from given force constants (14 atoms): 2 s on 4 vCPUs (Intel Xeon).", "phonopy, phonon dispersion from given force constants (14 atoms): 3 s on 4 vCPUs (Intel Xeon).", "Together these used 39 vCPU-hours."]}}